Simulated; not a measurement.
{"formula": "ZnSnTeO6", "space_group": "P321", "property": "lattice thermal conductivity", "of": {"temperature_K": 300}, "method": {"name": "the phonons' Boltzmann equation with three-phonon, four-phonon and isotope scattering, and wave-like tunnelling between branches, on forces from r²SCAN", "program": "The DFT code, phono3py 4.13 and FourPhonon 1.3, with our own scripts for the force constants", "known_error": "In our test of r²SCAN near 300 K on 44 crystals that are bonded in three dimensions, it lay typically 13% above single crystals' measured values and 50% above polycrystals', and one in ten was off by a factor of 2."}, "notes": ["The crystal is taken as perfectly ordered, and any mixing of its elements on one kind of site, as in a solid solution, would usually lower the conductivity, and greatly if their masses differ widely.", "The conductivity is a mean over directions, for the perfect lattice as it is at 0 K, whether or not that survives to this temperature.", "The force constants were fitted to the forces in 52 randomly displaced supercells, with Born charges found by perturbation theory with r²SCAN.", "The strongest bonds set the cubic forces' share, which says little of a loosely held atom.", "The carriers' medians are weighted by the heat that each mode carries, and that of the free path needn't be the product of the other two. These medians follow whichever modes still carry the heat, so more scattering can raise them.", "Branches are counted from the lowest at each wavevector.", "The phonons' mesh has 225 wavevectors, and a listed mode's share of the heat is that of all its equivalent wavevectors together. The modes nearest Γ also stand for the longer waves that the mesh misses, so their shares, and those of the lowest frequencies, depend on the mesh.", "Tunnelling between branches is in the conductivity, and is left out of the shares of the heat and of the medians.", "An element's sites are numbered in the order in which the structure lists them.", "Wavevectors q are in the reciprocal axes of the conventional cell.", "The values leave out spin–orbit coupling.", "The remaining notes are on the crystal's structure and ground state.", "The gap of an oxide of Zn, Cd, In or tetravalent Sn in r²SCAN is often half the real one."], "values": {"conductivity_W_per_m_K": 5.5, "conductivity_by_axis_W_per_m_K": {"a": 5.7, "b": 5.7, "c": 5.1}, "isotopically_pure_conductivity_W_per_m_K": 5.6, "conductivity_in_100_nm_grains_W_per_m_K": 3.4, "conductivity_by_axis_within_one_100_nm_grain_W_per_m_K": {"a": 3.4, "b": 3.4, "c": 3.6}, "frequency_below_which_heat_is_carried_in_100_nm_grains_cm-1": {"50%": 68, "90%": 196}, "percent_of_heat_by_the_lowest_three_branches_in_100_nm_grains": 68, "lattice_thermal_diffusivity_mm2_per_s": 2.1, "isochoric_heat_capacity_MJ_per_m3_K": 2.64, "heat_carriers": {"median_free_path_nm": 53, "median_speed_km_per_s": 3.1, "median_lifetime_ps": 16, "percent_of_heat_capacity_that_carries_half_the_heat": 0.46}, "frequency_below_which_heat_is_carried_cm-1": {"50%": 57, "90%": 117}, "percent_of_heat_by_frequency_cm-1": {"0 to 50": 28, "50 to 75": 44, "75 to 100": 14, "100 to 125": 5, "125 to 150": 1, "150 to 175": 1, "175 to 200": 1, "200 to 225": 1, "225 to 250": 1, "over 250": 4}, "percent_of_heat_by_branch": {"1": 20, "2": 31, "3": 28, "4": 3, "5": 2, "6": 3, "7 to 81": 13}, "modes_that_carry_the_most_heat": [{"branch": 3, "at": "q = (1/5, 0, 0)", "equivalent_wavevectors": 6, "frequency_cm-1": 57, "speed_km_per_s": 6.3, "lifetime_ps": 26, "percent_of_heat": 13.0}, {"branch": 2, "at": "q = (0, 1/5, 1/9)", "equivalent_wavevectors": 6, "frequency_cm-1": 42, "speed_km_per_s": 3.4, "lifetime_ps": 56, "percent_of_heat": 6.8}, {"branch": 1, "at": "q = (0, 1/5, 1/9)", "equivalent_wavevectors": 6, "frequency_cm-1": 37, "speed_km_per_s": 3.1, "lifetime_ps": 59, "percent_of_heat": 6.0}, {"branch": 3, "at": "q = (1/5, 0, 1/9)", "equivalent_wavevectors": 6, "frequency_cm-1": 72, "speed_km_per_s": 5.7, "lifetime_ps": 16, "percent_of_heat": 5.6}, {"branch": 2, "at": "q = (1/5, 0, 0)", "equivalent_wavevectors": 6, "frequency_cm-1": 30, "speed_km_per_s": 3.4, "lifetime_ps": 35, "percent_of_heat": 5.1}, {"branch": 2, "at": "q = (1/5, 1/5, 0)", "equivalent_wavevectors": 6, "frequency_cm-1": 54, "speed_km_per_s": 3.2, "lifetime_ps": 32, "percent_of_heat": 3.2}, {"branch": 3, "at": "q = (0, 1/5, 1/9)", "equivalent_wavevectors": 6, "frequency_cm-1": 68, "speed_km_per_s": 5.4, "lifetime_ps": 9.1, "percent_of_heat": 2.8}, {"branch": 2, "at": "q = (1/5, 1/5, 1/9)", "equivalent_wavevectors": 12, "frequency_cm-1": 56, "speed_km_per_s": 3.1, "lifetime_ps": 16, "percent_of_heat": 2.8}], "heat_capacity_weighted_anharmonic_linewidth_percent_of_frequency": 1.5, "cubic_forces_at_classical_thermal_displacements_percent_of_harmonic": 13, "four_phonon_percent_of_heat_carrying_phonons_scattering": 8, "tunnelling_percent_of_conductivity": 7}, "structure": {"cell": {"a": 8.767, "c": 4.685}, "sites": [["Zn", "3e", 0.3701, 0, 0], ["Sn", "3f", 0.6986, 0, 0.5], ["Te", "1a", 0, 0, 0], ["Te", "2d", "1/3", "2/3", 0.4872], ["O", "6g", 0.0935, 0.2097, 0.2259], ["O", "6g", 0.1225, 0.5852, 0.2623], ["O", "6g", 0.2217, 0.4543, 0.7167]], "relaxed_in": "r²SCAN", "starting_structure": "a guess, made by putting other elements into another crystal's structure, and relaxing or resizing it with learned potentials"}, "ground_state": {"method": "r²SCAN", "program": "dft", "energy_above_hull_meV_per_atom": 0, "magnetic_order": "none"}, "notes_on_the_results": {"notes": ["The conductivity would be 8% higher without four-phonon scattering, and 1% higher in the relaxation-time approximation.", "Our own correction for the longest sound waves, which phono3py's mesh samples poorly, gives 18% of the conductivity.", "The grains' walls are taken to scatter every phonon. The conductivity in grains includes 0.40 W/(m K) of tunnelling, which was calculated again with the walls' scattering added to the modes' widths. The values by axis within one grain include tunnelling.", "Tunnelling isn't calculated again for the mean values without four-phonon scattering and with one isotope of each element, but is held at 0.39 W/(m K).", "By the fitted force constants, the lowest optical mode at Γ is 107 cm⁻¹, moving the atoms mostly along c, with 48% of its kinetic energy on Te (27% on Te2 and 20% on Te1), 20% on Sn, 20% on Zn and 12% on O; and the lowest mode of the waves that double the cell, at M, is 63 cm⁻¹, moving the atoms mostly along c, with 39% of its kinetic energy on Sn, 28% on Te (22% on Te1), 21% on O (13% on O1) and 11% on Zn. A mode can be low because its atoms are heavy, so these shares needn't show which atom is held most loosely.", "A separate calculation of its harmonic spectrum, by frozen waves, found no imaginary mode at its own wavevectors."]}, "run_times": {"this_property": ["Drawing of randomly displaced supercells: 3 s on 4 vCPUs (AMD EPYC).", "r²SCAN single point, 56 runs: from 8 s (108 atoms, 2 k-points) to 38 s (135 atoms, 2×2×2 k-mesh) on 16 vCPUs (AMD EPYC), summing to 16 min.", "r²SCAN DFPT permittivity and Born charges with their ground state (27 atoms, 45 k-points, further k-points of its own for the field's response): 47 s on 16 vCPUs (AMD EPYC).", "phono3py and FourPhonon, phonon Boltzmann transport with three-phonon scattering and randomly sampled four-phonon processes, after a fit of force constants to given forces (27 atoms, 225 three-phonon q-points): 6.1 min on 16 vCPUs (AMD EPYC).", "Together these used 6.0 vCPU-hours."]}}